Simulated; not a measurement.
{"material": "P4₂/mnm SnO₂(100) on P-3m1 CaZn₂P₂(10-11)", "family": "junctions of semiconductors and insulators", "design": {"substrate": "CaZn2P2", "film": "SnO2", "fit": 1}, "method": "One abrupt interface between two stoichiometric slabs in vacuum, at 0 K, with the film strained to the substrate. Indices are on the axes of each space group's standard setting. Each crystal was relaxed beforehand in r²SCAN+rVV10 in VASP. The learned potential PET-MAD ranked its faces and endings, and with D3 chose the arrangement, and but for magnetic metals and some other magnets set the film's thinning and inner displacements and each slab's far face, which DFT holds as they are. r²SCAN+rVV10 in our DFT code (PAW, 480 eV, dipole correction) relaxed up to 6 Å on each side of the interface, and the same atoms of each slab alone, for up to three pairs of endings. The values are those of the pair with the highest work of separation less the cost of its two cuts, which is the potential's less what the bare slabs gain in DFT. Band edges are those of the unstrained bulk crystals in HSE06, plus any spin–orbit shift from r²SCAN in VASP, lined up by the atoms' potentials in each slab's middle, and followed to the interface along any field there.", "check_against_measurements": {"summary": "The valence offsets were compared with published measurements on 103 pairs, whatever face was measured, and the conduction offsets on 40, many of them derived from measured gaps. They were 0.91 and 0.93 eV off (root mean square). Half of the valence offsets were within 0.38 eV, but 19 missed by over 1 eV, and the worst by 3.9 eV. Sorted afterwards, those with a face that is said to be made neutral by a partly filled plane, or with a warning of a field, did no better than predicting no change, and those with a gap of over 6 eV were about 1.2 eV off. The work and the dipole are unchecked. About a fifth of the library was added after this comparison: most of its magnets, ordered alloys and semimetals, every crystal of over 24 atoms, and those with Pr, Nd or a noble gas.", "properties": {"valence offset": {"bar": "missed, with a mean error in a change of 0.92 eV, against a bar of 0.35 and 1.76 for predicting no change", "least_change_taken_as_resolved": "0.95 eV"}, "conduction offset": {"bar": "missed, with a mean error in a change of 0.70 eV, against a bar of 0.35 and 1.42 for predicting no change", "least_change_taken_as_resolved": "0.95 eV"}}}, "warnings": ["Nothing tests how far the two crystals would react in time, or whether this interface could be grown. Other faces, endings or oxygen contents can give very different values."], "caution": "Some of these results are doubtful; see the notes after them.", "substrate": {"formula": "CaZn2P2", "space_group": "P-3m1", "lattice_lengths_A": [4.004, 4.004, 6.79], "face": "(10-11)", "cells_in_the_ending": 1, "outer_planes_before_relaxing": "Zn, CaP at 0.8 Å, P at 1.1 Å, Zn at 1.9 Å", "on_the_relaxed_bare_face": "each element's outermost atom lies at a depth of 0.0 Å for Zn, 0.1 Å for P and 0.4 Å for Ca", "hse06_gap_eV": 1.5, "r2scan_rvv10_gap_without_spin_orbit_coupling_eV": 1.08, "spin_orbit_coupling_included": true, "bare_ionisation_energy_eV": 4.21, "bare_electron_affinity_eV": 2.72}, "film": {"formula": "SnO2", "space_group": "P4_2/mnm", "lattice_lengths_A": [4.752, 4.752, 3.205], "face": "(100)", "cells_in_the_ending": 1, "outer_planes_before_relaxing": "O, Sn at 0.9 Å, O at 1.8 Å, O at 2.4 Å", "on_the_relaxed_bare_face": "each element's outermost atom lies at a depth of 0.0 Å for O and 1.1 Å for Sn", "note": "The lattice lengths are the unstrained crystal's, and the bare levels the strained film's.", "hse06_gap_eV": 2.85, "r2scan_rvv10_gap_without_spin_orbit_coupling_eV": 1.75, "spin_orbit_coupling_included": true, "bare_ionisation_energy_eV": 9.42, "bare_electron_affinity_eV": 6.57}, "fit": "4 cells of SnO₂(100) on 2 of CaZn₂P₂(10-11), with [012] along [2-1-1-3], in 61.1 Å² and 176 atoms; the film is strained by +2.3% and −2.0% in the plane and −0.3% along its normal", "values": {"valence_offset_eV": -3.47, "conduction_offset_eV": -2.12, "work_of_separation_J_per_m2": 0.77, "shortest_distance_across_A": 2.1, "interface_dipole_eV": 1.74, "alignment": "a broken gap (type III), with the lower conduction edge in SnO₂ and the higher valence edge in CaZn₂P₂"}, "standard_errors": {"valence_offset_eV": 0.2, "conduction_offset_eV": 0.2, "interface_dipole_eV": 0.2}, "definitions": {"valence_offset_eV": "The film's valence edge less the substrate's.", "conduction_offset_eV": "The film's conduction edge less the substrate's.", "work_of_separation_J_per_m2": "The energy to part the interface into two relaxed slabs, with the film still strained.", "shortest_distance_across_A": "The shortest distance between an atom of the substrate and one of the film.", "interface_dipole_eV": "How far joining raises the film's levels against the substrate's, from where a common vacuum level puts them.", "standard_errors": "Rough allowances for tied endings, a field in a slab, charge in r²SCAN's bands or a semimetal's gap on the k-mesh. They aren't statistical, and leave out the method's own error."}, "search": ["the learned potential PET-MAD, with D3's dispersion, relaxed 32 placings, and has a work of separation of 0.93 J/m² for this one", "CaZn₂P₂ ends, before relaxing and in one cell of its face, in Zn, CaP at 0.8 Å, P at 1.1 Å, Zn at 1.9 Å", "SnO₂ ends, before relaxing and in one cell of its face, in O, Sn at 0.9 Å, O at 1.8 Å, O at 2.4 Å"], "other_endings": [], "bonding": "shortest distance across 2.10 Å (O–Zn, the film's atom first); contacts within 1.17 times their covalent radii and 0.7 Å of both atoms' shortest: O–Zn 3.3 per nm² at 2.10–2.11 Å, O–Ca 3.3 per nm² at 2.39–2.44 Å", "structure": {"cell_A": [[2.002, 7.624, 0.0], [-8.007, 0.0, 0.0], [0.0, 0.0, 57.6]], "symbols": "Zn P Ca P Zn Zn P Ca P Zn Zn P Ca P Zn Zn P Ca P Zn Zn P Ca P Zn Zn P Ca P Zn Zn P Ca P Zn Zn P Ca P Zn Zn P Ca P Zn Zn P Ca P Zn Zn P Ca P Zn Zn P Ca P Zn Zn P Ca P Zn Zn P Ca P Zn Zn P Ca P Zn Zn P Ca P Zn O Sn O O Sn O O Sn O O Sn O O Sn O O Sn O O Sn O O Sn O O Sn O O Sn O O Sn O O Sn O O Sn O O Sn O O Sn O O Sn O O Sn O O Sn O O Sn O O Sn O O Sn O O Sn O O Sn O O Sn O O Sn O O Sn O O Sn O O Sn O O Sn O O Sn O O Sn O O Sn O", "substrate_atoms": 80, "positions_from_the_learned_potential_A": [[-2.0, 0.92, 7.12], [-4.0, 2.11, 7.28], [-2.01, 4.2, 7.55], [-4.01, 6.28, 7.7], [-2.0, 7.33, 8.57], [-4.0, 2.48, 9.69], [-2.0, 3.66, 10.4], [-4.01, 5.78, 10.63], [-4.01, 0.27, 10.88], [-2.0, 1.43, 11.55], [-2.0, 4.09, 12.79], [-4.0, 5.25, 13.5], [-2.0, 7.36, 13.71], [-2.0, 1.86, 13.93], [-4.0, 3.01, 14.64], [-4.0, 5.67, 15.87], [-2.0, 6.82, 16.58], [-2.0, 1.32, 16.8], [-4.0, 3.43, 17.02], [-2.0, 4.59, 17.73], [-2.0, 7.25, 18.96], [-2.0, 0.78, 19.67], [-4.0, 2.89, 19.89], [-2.0, 5.01, 20.1], [-4.0, 6.16, 20.81], [-2.0, 1.2, 22.05], [-4.0, 2.35, 22.76], [-2.0, 4.47, 22.98], [-4.0, 6.59, 23.19], [-4.0, 0.12, 23.9], [-3.99, 2.75, 25.17], [-2.0, 3.95, 25.77], [-4.0, 6.05, 26.05], [-3.97, 0.53, 26.28], [-2.01, 1.74, 27.04], [-2.01, 4.42, 28.17], [-4.04, 5.59, 28.8], [-2.01, 7.45, 29.56], [-2.04, 2.21, 29.39], [-4.06, 3.41, 29.74], [-6.01, 0.92, 7.12], [-0.0, 2.11, 7.28], [-6.01, 4.2, 7.55], [-0.0, 6.28, 7.7], [-6.01, 7.33, 8.57], [0.0, 2.48, 9.69], [-6.01, 3.66, 10.4], [-0.0, 5.78, 10.63], [-0.0, 0.27, 10.88], [-6.01, 1.43, 11.55], [-6.01, 4.09, 12.79], [0.0, 5.25, 13.5], [-6.01, 7.36, 13.71], [-6.01, 1.86, 13.93], [0.0, 3.01, 14.64], [-0.0, 5.67, 15.87], [-6.01, 6.82, 16.58], [-6.01, 1.32, 16.8], [-0.0, 3.43, 17.02], [-6.01, 4.59, 17.73], [-6.01, 7.25, 18.96], [-6.01, 0.78, 19.67], [0.0, 2.89, 19.89], [-6.01, 5.01, 20.1], [0.0, 6.16, 20.81], [-6.01, 1.2, 22.05], [0.0, 2.35, 22.76], [-6.01, 4.47, 22.98], [-0.0, 6.59, 23.19], [0.0, 0.12, 23.9], [-0.01, 2.76, 25.17], [-6.01, 3.92, 25.77], [0.0, 6.02, 26.13], [-0.02, 0.55, 26.29], [-5.98, 1.65, 26.96], [-6.01, 4.38, 28.14], [0.01, 5.41, 29.01], [1.86, 7.58, 29.33], [-5.94, 2.02, 29.28], [0.1, 3.18, 29.95], [-4.29, 1.54, 50.48], [-2.68, 2.02, 49.43], [-3.25, 0.2, 48.56], [-3.55, 3.12, 47.95], [-5.4, 2.93, 47.04], [-1.72, 0.82, 46.12], [-4.47, 1.77, 45.61], [-2.65, 1.99, 44.68], [-3.33, 0.3, 43.74], [-3.59, 3.16, 43.25], [-5.4, 2.94, 42.31], [-1.72, 0.81, 41.37], [-4.47, 1.77, 40.88], [-2.65, 1.99, 39.94], [-3.33, 0.3, 39.0], [-3.59, 3.16, 38.51], [-5.4, 2.94, 37.57], [-1.71, 0.8, 36.58], [-4.51, 1.77, 36.06], [-2.67, 1.98, 35.21], [-3.3, 0.3, 34.16], [-3.52, 3.1, 33.68], [-5.46, 3.0, 32.84], [-1.2, 0.22, 31.57], [-4.79, 7.26, 50.48], [-5.18, 0.12, 49.43], [-3.75, 5.92, 48.56], [-6.06, 1.21, 47.95], [0.11, 1.03, 47.04], [-2.22, 6.54, 46.12], [-4.97, 7.48, 45.61], [-5.15, 0.08, 44.68], [-3.84, 6.02, 43.74], [-6.09, 1.25, 43.25], [0.1, 1.03, 42.31], [-2.22, 6.53, 41.37], [-4.97, 7.48, 40.88], [-5.15, 0.08, 39.94], [-3.84, 6.02, 39.0], [-6.09, 1.25, 38.51], [0.1, 1.03, 37.57], [-2.2, 6.51, 36.56], [-4.95, 7.52, 36.08], [-5.12, 0.06, 35.17], [-3.86, 6.02, 34.18], [-5.98, 1.14, 33.57], [0.08, 1.06, 32.9], [-2.0, 6.36, 31.71], [-1.79, 3.44, 50.48], [-0.18, 3.93, 49.43], [-0.75, 2.1, 48.56], [-1.05, 5.02, 47.95], [-2.9, 4.84, 47.04], [-7.23, 2.72, 46.12], [-1.97, 3.67, 45.61], [-0.15, 3.89, 44.68], [-0.83, 2.2, 43.74], [-1.08, 5.06, 43.25], [-2.9, 4.84, 42.31], [-7.22, 2.72, 41.37], [-1.97, 3.67, 40.88], [-0.15, 3.89, 39.94], [-0.83, 2.2, 39.0], [-1.08, 5.06, 38.51], [-2.9, 4.84, 37.57], [-7.21, 2.7, 36.58], [-1.99, 3.69, 36.09], [-0.15, 3.88, 35.22], [-0.85, 2.19, 34.26], [-1.0, 4.94, 33.63], [-2.92, 4.89, 32.8], [-7.28, 2.72, 31.94], [0.72, 5.35, 50.48], [-5.68, 5.84, 49.43], [-6.25, 4.01, 48.56], [1.45, 6.93, 47.95], [-0.39, 6.75, 47.04], [-4.72, 4.63, 46.12], [0.53, 5.58, 45.61], [-5.65, 5.8, 44.68], [-6.34, 4.11, 43.74], [1.42, 6.97, 43.25], [-0.4, 6.75, 42.31], [-4.72, 4.63, 41.37], [0.54, 5.58, 40.88], [-5.65, 5.8, 39.94], [-6.34, 4.11, 39.0], [1.42, 6.97, 38.51], [-0.4, 6.75, 37.57], [-4.7, 4.6, 36.59], [0.51, 5.58, 36.11], [-5.65, 5.8, 35.26], [-6.33, 4.13, 34.26], [1.46, 6.93, 33.82], [-0.35, 6.71, 32.83], [-4.47, 4.27, 31.63]], "relaxed_positions_A": [[-2.0, 0.92, 7.12], [-4.0, 2.11, 7.28], [-2.01, 4.2, 7.55], [-4.01, 6.28, 7.7], [-2.0, 7.33, 8.57], [-4.0, 2.48, 9.69], [-2.0, 3.66, 10.4], [-4.01, 5.78, 10.63], [-4.01, 0.27, 10.88], [-2.0, 1.43, 11.55], [-2.0, 4.09, 12.79], [-4.0, 5.25, 13.5], [-2.0, 7.36, 13.71], [-2.0, 1.86, 13.93], [-4.0, 3.01, 14.64], [-4.0, 5.67, 15.87], [-2.0, 6.82, 16.58], [-2.0, 1.32, 16.8], [-4.0, 3.43, 17.02], [-2.0, 4.59, 17.73], [-2.0, 7.25, 18.96], [-2.0, 0.78, 19.67], [-4.0, 2.89, 19.89], [-2.0, 5.01, 20.1], [-4.0, 6.16, 20.81], [-2.0, 1.2, 22.05], [-4.0, 2.35, 22.76], [-2.0, 4.47, 22.98], [-4.0, 6.59, 23.19], [-4.0, 0.12, 23.9], [-3.99, 2.75, 25.16], [-2.0, 3.94, 25.81], [-4.01, 6.06, 26.03], [-3.98, 0.52, 26.3], [-2.02, 1.71, 27.04], [-2.02, 4.42, 28.19], [-4.05, 5.6, 28.81], [-2.01, 7.49, 29.53], [-2.06, 2.21, 29.39], [-4.07, 3.4, 29.73], [-6.01, 0.92, 7.12], [-0.0, 2.11, 7.28], [-6.01, 4.2, 7.55], [-0.0, 6.28, 7.7], [-6.01, 7.33, 8.57], [0.0, 2.48, 9.69], [-6.01, 3.66, 10.4], [-0.0, 5.78, 10.63], [-0.0, 0.27, 10.88], [-6.01, 1.43, 11.55], [-6.01, 4.09, 12.79], [0.0, 5.25, 13.5], [-6.01, 7.36, 13.71], [-6.01, 1.86, 13.93], [0.0, 3.01, 14.64], [0.0, 5.67, 15.87], [-6.01, 6.82, 16.58], [-6.01, 1.32, 16.8], [0.0, 3.43, 17.02], [-6.01, 4.59, 17.73], [-6.01, 7.25, 18.96], [-6.01, 0.78, 19.67], [0.0, 2.89, 19.89], [-6.01, 5.01, 20.1], [0.0, 6.16, 20.81], [-6.01, 1.2, 22.05], [0.0, 2.35, 22.76], [-6.01, 4.47, 22.98], [0.0, 6.59, 23.19], [0.0, 0.12, 23.9], [-0.01, 2.76, 25.16], [-6.01, 3.89, 25.83], [-0.0, 6.03, 26.12], [-0.02, 0.55, 26.31], [-5.98, 1.62, 27.0], [-6.03, 4.4, 28.18], [-0.0, 5.42, 29.04], [1.86, 7.61, 29.31], [-5.97, 2.02, 29.36], [0.05, 3.2, 29.97], [-4.28, 1.52, 50.41], [-2.67, 2.01, 49.35], [-3.24, 0.18, 48.48], [-3.54, 3.1, 47.87], [-5.39, 2.92, 46.97], [-1.71, 0.8, 46.04], [-4.46, 1.75, 45.53], [-2.64, 1.97, 44.6], [-3.32, 0.28, 43.66], [-3.57, 3.14, 43.17], [-5.39, 2.93, 42.23], [-1.7, 0.8, 41.29], [-4.46, 1.75, 40.8], [-2.64, 1.97, 39.86], [-3.32, 0.28, 38.92], [-3.57, 3.14, 38.44], [-5.39, 2.93, 37.49], [-1.72, 0.8, 36.56], [-4.49, 1.76, 36.02], [-2.66, 1.98, 35.13], [-3.27, 0.27, 34.13], [-3.51, 3.08, 33.59], [-5.46, 2.98, 32.72], [-1.19, 0.24, 31.5], [-4.78, 7.24, 50.41], [-5.17, 0.11, 49.35], [-3.74, 5.9, 48.48], [-6.04, 1.2, 47.87], [0.12, 1.01, 46.97], [-2.21, 6.52, 46.04], [-4.96, 7.47, 45.53], [-5.14, 0.07, 44.6], [-3.82, 6.0, 43.66], [-6.07, 1.24, 43.17], [0.12, 1.02, 42.23], [-2.2, 6.52, 41.29], [-4.96, 7.47, 40.8], [-5.14, 0.07, 39.86], [-3.82, 6.0, 38.92], [-6.07, 1.24, 38.44], [0.12, 1.02, 37.49], [-2.2, 6.51, 36.53], [-4.93, 7.5, 36.04], [-5.11, 0.05, 35.08], [-3.82, 5.98, 34.16], [-5.98, 1.12, 33.5], [0.08, 1.06, 32.83], [-2.04, 6.43, 31.67], [-1.77, 3.43, 50.41], [-0.16, 3.92, 49.35], [-0.74, 2.09, 48.48], [-1.04, 5.01, 47.87], [-2.88, 4.83, 46.97], [-7.21, 2.71, 46.04], [-1.96, 3.66, 45.53], [-0.14, 3.88, 44.6], [-0.82, 2.19, 43.66], [-1.07, 5.05, 43.17], [-2.89, 4.83, 42.23], [-7.21, 2.71, 41.29], [-1.95, 3.66, 40.8], [-0.14, 3.88, 39.86], [-0.82, 2.19, 38.92], [-1.07, 5.05, 38.44], [-2.89, 4.83, 37.49], [-7.21, 2.71, 36.55], [-1.97, 3.68, 36.04], [-0.14, 3.88, 35.13], [-0.83, 2.15, 34.25], [-1.0, 4.94, 33.57], [-2.91, 4.89, 32.71], [-7.36, 2.78, 31.94], [0.73, 5.34, 50.41], [-5.67, 5.82, 49.35], [-6.24, 4.0, 48.48], [1.46, 6.92, 47.87], [-0.38, 6.73, 46.97], [-4.71, 4.62, 46.04], [0.55, 5.56, 45.53], [-5.64, 5.78, 44.6], [-6.32, 4.1, 43.66], [1.43, 6.96, 43.17], [-0.39, 6.74, 42.23], [-4.71, 4.61, 41.29], [0.55, 5.57, 40.8], [-5.64, 5.78, 39.86], [-6.32, 4.1, 38.92], [1.43, 6.96, 38.44], [-0.39, 6.74, 37.49], [-4.7, 4.61, 36.56], [0.54, 5.56, 36.07], [-5.63, 5.78, 35.17], [-6.29, 4.09, 34.22], [1.47, 6.91, 33.74], [-0.34, 6.71, 32.73], [-4.49, 4.34, 31.57]], "largest_force_eV_per_A": 0.042}, "notes_on_the_results": {"warnings": ["The slab of SnO₂ carries a field, by which its levels are put 0.33 eV lower at the interface than in its middle. The values are less sure for that.", "In r²SCAN's narrower gaps the two crystals' bands overlap, so charge that passes between them may make the offsets too small."]}, "run_times": ["structure search with the learned potential PET-MAD and D3 (176 atoms): 416 s on 16 vCPUs (AMD EPYC).", "r²SCAN+rVV10 potentials and edges of a bulk crystal in our DFT code, 2 runs (5 to 6 atoms): 6 s each on 16 vCPUs (AMD EPYC, Intel Xeon).", "HSE06 band edges of a bulk crystal in our DFT code, 2 runs (5 to 6 atoms): 5 to 8 s each on 16 vCPUs (AMD EPYC).", "r²SCAN+rVV10 relaxation of a slab in our DFT code, 3 runs (80 to 176 atoms): 33 to 1,096 s each on 16 vCPUs (AMD EPYC, Intel Xeon).", "r²SCAN+rVV10 single point of a slab in our DFT code, 3 runs (80 to 176 atoms): 53 to 276 s each on 16 vCPUs (AMD EPYC)."]}